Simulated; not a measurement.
{"formula": "YAgGa2", "space_group": "Pnma", "property": "orbital make-up of the electronic states", "method": {"name": "r²SCAN, with Löwdin's projections of the states", "program": "our DFT code", "known_error": "In our tests on 61 crystals, our DFT code and VASP agreed within 0.05 eV on a centre and 1 point on a share nine times in ten, but another choice of orbitals often changes a share by 10 to 60% of itself, and typically moves a centre by 0.1 eV, or by 0.3 for an early metal's d and 0.7 for a metal's p."}, "notes": ["Our DFT code projects the states on free atoms' orbitals, made orthogonal by Löwdin's method, and our own script averages over energy, so counts and shares are approximate.", "A shell's centre is the mean energy of the middle 80% of its filled states, over all its element's atoms, and its marks are the means around their 10% and 90% points. Its count includes its share of the bonds, so a formally empty shell has one too.", "Energies are from the Fermi level, and states are counted down to −12 eV, or −17 for Y 4d, Ga 4s and Ga 4p. A shell may have gaps between its marks, so its centre is a mean and needn't be a level. Weight in a distant band can pull a mark far out, and the centre too.", "Densities of states are of both spins, and are converged to about 5%, except beside narrow peaks and in dips. Those at the Fermi level are averaged over about 0.1 eV, so beside a steep edge they take in its tail.", "The rest of the states lies in shells that aren't named, such as most elements' outer s, or in no orbital, as between the atoms. Most metals' empty p shells aren't projected on, so their neighbours' counts and shares take in part of that weight.", "The d shell of Y is wide enough to take in part of the neighbours' states, so its weight in the filled states and at the Fermi level can be too high."], "structure": {"cell": {"a": 6.942, "b": 4.32, "c": 10.188}, "sites": [["Y", "4c", 0.2201, 0.25, 0.1755], ["Ag", "4c", 0.4541, 0.25, 0.9043], ["Ga", "4c", 0.0725, 0.25, 0.8468], ["Ga", "4c", 0.2978, 0.25, 0.4651]], "relaxed_in": "r²SCAN", "starting_structure": "a guess, made by putting other elements into another crystal's structure, and relaxing or resizing it with learned potentials"}, "values": {"filled_shells": {"Y 4d": {"electrons_per_atom": 2.2, "centre_eV": -2.91, "lower_mark_eV": -7.3, "upper_mark_eV": -0.7}, "Ag 4d": {"electrons_per_atom": 9.7, "centre_eV": -5.72, "lower_mark_eV": -6.6, "upper_mark_eV": -4.7}, "Ga 4s": {"electrons_per_atom": 1.1, "centre_eV": -7.21, "lower_mark_eV": -10.0, "upper_mark_eV": -3.0}, "Ga 4p": {"electrons_per_atom": 2.3, "centre_eV": -3.5, "lower_mark_eV": -7.8, "upper_mark_eV": -1.1}}, "states_at_the_fermi_level_per_eV_per_atom": 0.092, "mean_states_per_eV_per_atom_in_ranges_from_the_fermi_level": {"−1.5 to 0 eV": 0.28, "−0.3 to 0 eV": 0.1, "0 to 0.3 eV": 0.17, "0 to 1.5 eV": 0.53}, "shares_at_the_fermi_level_percent": {"Y 4d": 50, "Ga 4p": 31, "Ga 4s": 6, "Ag 4d": 3, "the rest": 10}, "states_at_the_fermi_level_per_eV_per_atom_of_its_element": {"Y 4d": 0.18, "Ag 4d": 0.013, "Ga 4s": 0.011, "Ga 4p": 0.056}}, "ground_state": {"method": "r²SCAN", "program": "our DFT code", "energy_above_hull_meV_per_atom": 20, "magnetic_order": "none"}, "notes_on_the_results": {"notes": ["Within 1.5 eV of the Fermi level the density of states, per eV and atom and averaged over about 0.1 eV, is highest (0.93) at +0.65 eV. It stays above half of that from +0.33 to +0.88 eV. Within 1.5 eV of the Fermi level it is lowest (0.077) at +0.05 eV."]}, "run_times": {"this_property": ["Our DFT code, r²SCAN single point with density of states (16 atoms, 160 k-points, 1,050-point k-mesh for the density of states): 47 s on 16 vCPUs (AMD EPYC)."]}}